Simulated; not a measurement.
{"reaction": "MoO2I2 + H2O → MoO(OH)2I2", "what": "Addition in the gas: the H–OH bond of H2O adds across Mo=O, with OH going to Mo.", "about": "One reaction of two uncharged molecules in the gas. The first is a precursor for atomic layer or chemical vapour deposition, a fragment of one or the product of its earlier exchanges, and the other a co-reactant, etchant, by-product or radical that it may meet. Such reactions run where doses overlap, and are only analogues of those on a surface. The reaction was listed by rule, so the same pair may react faster in another way, and its molecules may never have been made. Each is taken as a monomer, though some, such as BH3 and many of Al's, dimerise. Formulas show which atoms are joined, and no multiple bonds.", "method": {"program": "PySCF 2.15.1, in Gaussian basis sets with density fitting. Elements beyond Kr have scalar-relativistic core potentials, and lighter ones no relativity.", "search": "The learned potential OrbMol-v2 searched each molecule's shapes, conformers and spins. It sought the path from random guesses with the bonds half made, and by drawing the free molecules together, and followed each saddle down on both sides. Isomers of one complex are taken to interconvert freely.", "structures": "The lowest few forms of each molecule and the lowest path's saddles were relaxed in ωB97X-D3(BJ), in def2-TZVP with def2-SVP on C and H. So were that path's intermediates, and the reactants' complex and the deepest one where the potential binds them by over 34 kJ/mol, in one whole spin. That functional also gave the harmonic vibrations (by finite differences), the dipoles, the Mayer bond orders and the Hirshfeld charges, whose free atoms are spherical, spin-restricted Hartree–Fock ones.", "energies": "Single points on those structures in def2-TZVPD, with no counterpoise correction. ωB97M-V is the main method, and each molecule has the spin that is lowest in it. Open shells are unrestricted, and so is a singlet saddle, pair's complex or molecule with a partly filled d shell, where ωB97X-D3(BJ) finds that lower. Those states were tested for stability only in that functional, from which the others start. The d⁰ molecules of Cr, Ru and Os were tested too, unless a doubt says otherwise, but are taken as open shells only where all four functionals prefer that by 8 kJ/mol or more, since exact exchange favours it. Other singlet molecules are restricted and untested. r²SCAN has no exact exchange, and usually puts barriers too low. Spin–orbit coupling is left out, but for the levels of free O, OH and halogen atoms, which are from separate first-order PBE0 runs in our DFT code.", "CCSD(T)": "On restricted Hartree–Fock orbitals with a frozen core, in def2-TZVPP, plus MP2's change on going to def2-QZVPP. It isn't extrapolated to a complete basis. Transition metals' outer s and p shells, and the d shells of Ga to Br and In to I, are correlated in these valence bases with no counterpoise correction, which overbinds their saddles and complexes (by up to 26 kJ/mol, or 39%, in a few tests in MP2).", "thermal_terms": "Ideal gases at 1 bar, of rigid rotors with unscaled harmonic vibrations, each in one conformer. The entropy of modes under about 100 cm⁻¹ is damped by Grimme's formula. All the methods share these terms.", "rates": "Transition-state theory from the free reactants over each saddle, with Eckart's tunnelling. That is in series with their meeting, as hard spheres 5 Å across, and with the products' parting, by detailed balance with such a meeting (or for a single product, with its falling apart at kT/h). They're forward rates, in the limit of high pressure, with any complex in a steady state. An error of 10 kJ/mol changes one eightfold at 300 °C. The shared entropies' error can be tenfold too, and isn't in the spread."}, "known_errors": ["Against measurements on small molecules, ωB97M-V missed three of our five marks. Its reaction enthalpies are off by 7 kJ/mol on average (8%) in 27 cases with no transition metal, which passed, and by 20 (24%) in 14 with one, which missed. Its 16 rates of abstraction are off threefold on average, which passed. Its 12 other rates are off twentyfold, and their changes between like cases by 106%, which missed. The worst are its only two of transition metals: Ti(NMe2)4 with NH3 is ten million times too slow, for no known reason, and Fe(CO)4 with H2, which changes spin, 20,000 times too fast. Its 20 activation energies are off by 7 kJ/mol (42%), which missed. In that order CCSD(T), which lacks that Ti case, is off by 6%, 16%, elevenfold, eightfold and 21%. Four more cases have no calculated rate. Nearly all the rates are of silanes and germanes, and none is of Mo, W, Ru, Rh or Ir, nor of an exchange between centres, a silylation, an addition to an oxo or a transfer of O.", "In 47 random cases with a rate, most of them small, a separate search from other random starts gave one over ten times higher in 1 (2%), by 300,000 times, and over ten times lower in 2.", "DFT refines only the potential's lowest saddle for a stage, unless that fails. "], "molecules": {"MoO2I2": {"spin": "singlet", "charges_e": ["Mo +0.75"], "dipole_D": 1.74, "symmetry_number": 2}, "H2O": {"spin": "singlet", "reacting_bonds": ["H–O 0.96 Å, order 1.00"], "dipole_D": 2.05, "symmetry_number": 2}, "MoO(OH)2I2": {"spin": "singlet", "reacting_bonds": ["Mo–O 1.85 Å, order 1.12", "H–O 0.97 Å, order 0.94"], "charges_e": ["Mo +0.81"], "dipole_D": 1.99, "symmetry_number": 1}}, "the_parted_bond_in_the_product": "H–O 4.15 Å, order 0.00", "reaction_enthalpy_at_298_K_kJ_mol": {"ωB97M-V": -0.2, "PW6B95-D3(BJ)": 2.7, "PBE0-D3(BJ)": -0.8, "r²SCAN-D4": -8.6, "CCSD(T)": 19.7, "range": "28.3 kJ/mol, of values near zero", "signs": "differ"}, "of_which_zero_point_kJ_mol": 7.8, "reaction_entropy_at_298_K_J_mol_K": -147.9, "ωB97M-V_reaction_free_energy_at_1_bar_kJ_mol": {"100 °C": 55.1, "200 °C": 69.8, "300 °C": 84.1, "400 °C": 98.3}, "paths": [{"whole_spin": "singlet", "tries": 192, "path": "The lowest found. A lower one may exist.", "stages": [{"saddle_between": "the reactants' complex and the product, by descents in DFT", "imaginary_mode_cm-1": "1447i", "enthalpy_over_the_free_reactants_at_298_K_kJ_mol": {"ωB97M-V": 76.3, "PW6B95-D3(BJ)": 73.0, "PBE0-D3(BJ)": 66.5, "r²SCAN-D4": 57.2, "CCSD(T)": 83.7, "range": "26.5 kJ/mol, 37% of their mean size", "signs": "agree"}, "of_which_zero_point_kJ_mol": -0.6, "entropy_at_298_K_J_mol_K": -152.3, "parting": ["H–O 1.25 Å, order 0.40"], "forming": ["Mo–O 2.10 Å, order 0.66", "H–O 1.18 Å, order 0.50"], "charge_on_the_first_reactants_atoms_e": -0.01, "structure_Å": "Mo 0.00 0.00 0.00; I -2.37 0.38 -0.93; I 0.14 -2.51 -0.81; O -0.17 -0.19 1.62; O 0.73 1.60 -0.24; O 1.99 -0.13 -0.67; H 1.68 1.08 -0.73; H 2.26 -0.77 -1.34"}], "lowest_complexes_found": [{"what": "the reactants' complex", "enthalpy_over_the_free_reactants_at_298_K_kJ_mol": {"ωB97M-V": -35.4, "PW6B95-D3(BJ)": -27.5, "PBE0-D3(BJ)": -27.9, "r²SCAN-D4": -27.6, "range": "7.9 kJ/mol, 27% of their mean size", "signs": "agree"}, "entropy_at_298_K_J_mol_K": -135.1, "parting": ["H–O 0.97 Å, order 0.95"], "forming": ["Mo–O 2.39 Å, order 0.25", "H–O 3.53 Å, order 0.00"], "charge_on_the_first_reactants_atoms_e": -0.13}]}], "rates": {"°C": [100, 200, 300, 400], "log10_rate_constant_cm3_per_molecule_and_s": {"ωB97M-V": [-24.4, -22.2, -20.8, -19.7], "PW6B95-D3(BJ)": [-23.9, -21.9, -20.5, -19.4], "PBE0-D3(BJ)": [-23.0, -21.2, -19.9, -18.9], "r²SCAN-D4": [-21.7, -20.1, -19.0, -18.2], "CCSD(T)": [-25.4, -23.1, -21.4, -20.3], "range": [3.7, 3.0, 2.4, 2.1]}, "ωB97M-V_log10_chance_per_collision": [-15.1, -13.0, -11.6, -10.5], "ωB97M-V_limited_at_300_°C_by": "a saddle", "ωB97M-V_tunnelling_factor_at_the_highest_saddle": [5.1, 2.5, 1.8, 1.6]}, "doubts": ["A single product has to lose its energy in collisions, so at a reactor's low pressure the rate can be far lower, or the product may fall apart in another way."], "run_times": ["search over shapes, conformers and spins, with the learned potential OrbMol-v2, 3 runs (3 to 8 atoms): 13 to 35 s each on 4 vCPUs (AMD EPYC, Intel Xeon).", "ωB97X-D3(BJ) relaxations and vibrations, and single points in four functionals, in PySCF, 2 runs (5 to 8 atoms): 438 to 974 s each on 8 vCPUs (AMD EPYC).", "ωB97X-D3(BJ) relaxations and vibrations, and single points in four functionals, in PySCF (3 atoms): 18 s on 4 vCPUs (AMD EPYC).", "search for a reaction's path, with the learned potential OrbMol-v2, 2 runs (8 atoms): 151 to 268 s each on 16 vCPUs (AMD EPYC).", "ωB97X-D3(BJ) saddle search and vibrations, and single points in four functionals, in PySCF (8 atoms): 2,115 s on 8 vCPUs (AMD EPYC).", "ωB97X-D3(BJ) relaxation of a complex, its vibrations, and single points in four functionals, in PySCF (8 atoms): 589 s on 8 vCPUs (Intel Xeon).", "CCSD(T) in a triple-zeta basis, and MP2 in that and a quadruple-zeta one, in PySCF, 2 runs (8 atoms): 1,866 to 2,346 s each on 16 vCPUs (AMD EPYC).", "CCSD(T) in a triple-zeta basis, and MP2 in that and a quadruple-zeta one, in PySCF (5 atoms): 1,362 s on 8 vCPUs (AMD EPYC).", "CCSD(T) in a triple-zeta basis, and MP2 in that and a quadruple-zeta one, in PySCF (3 atoms): 5 s on 4 vCPUs (AMD EPYC)."]}